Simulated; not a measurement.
{"material": "Fm-3m TbTe(100) on P-4m2 InGaP₂(100) [zincblende (110)]", "family": "metals on semiconductors and insulators", "design": {"substrate": "InGaP2", "film": "TbTe", "fit": 1}, "method": "One abrupt interface between two stoichiometric slabs in vacuum, at 0 K, with the film strained to the substrate. Indices are on the axes of each space group's standard setting. Each crystal was relaxed beforehand in r²SCAN+rVV10 in VASP. The learned potential PET-MAD ranked its faces and endings, and with D3 chose the arrangement, and but for magnetic metals and some other magnets set the film's thinning and inner displacements and each slab's far face, which DFT holds as they are. r²SCAN+rVV10 in our DFT code (PAW, 480 eV, dipole correction) relaxed up to 6 Å on each side of the interface, and the same atoms of each slab alone, for up to three pairs of endings. The values are those of the pair with the highest work of separation less the cost of its two cuts, which is the potential's less what the bare slabs gain in DFT. Band edges are those of the unstrained bulk crystals in HSE06, plus any spin–orbit shift from r²SCAN in VASP, lined up by the atoms' potentials in each slab's middle, and followed to the interface along any field there.", "check_against_measurements": {"summary": "The barriers were compared with published measurements on 249 pairs, whatever face was measured and with a pair's two barriers related by its measured gap, and were 0.45 eV off for electrons and 0.53 for holes (root mean square), with the largest misses on wide gaps. Their differences between two substrates under one metal beat predicting none, though for electrons only narrowly without the gaps of over 5 eV, but those between two metals on one substrate didn't: they were 0.44 eV off against 0.38, though 70% of those measured at 0.2 eV or more had the right sign. The works were compared with those of 62 pairs, mostly from liquid drops on ceramics or glass and then raised by 28% (the median by which the solid metals' calculated surface energies exceed their liquids' measured surface tensions), and were 0.76 J/m² too high on average, most of all on nitrides, SiC and diamond, and their differences were worse than predicting none (1.04 against 0.54 J/m²). The dipole is unchecked. Where two metals' barriers were calculated to differ by 0.65 eV or more, the measured difference was typically a third of that, so a ranking of metals is the calculation's, and may not hold in real contacts. The 25 electron barriers that were calculated at 0.6 eV or less, with 1.5 eV or more for holes, were 0.5 eV too low on average. About a fifth of the library was added after this comparison: most of its magnets, ordered alloys and semimetals, every crystal of over 24 atoms, and those with Pr, Nd or a noble gas. Eleven electron barriers with those metals, seven of them Cr's, were then 0.77 eV off, or 0.43 without Cr on BN, which was 2.2 eV too low. Three more were stopped unfinished.", "properties": {"electron barrier": {"bar": "missed, with an error in a change of substrate of 0.63 eV, against a bar of 0.40 and 1.31 for predicting no change", "least_change_taken_as_resolved": "0.65 eV"}, "hole barrier": {"bar": "missed, with an error in a change of substrate of 0.80 eV, against a bar of 0.40 and 1.71 for predicting no change", "least_change_taken_as_resolved": "0.8 eV"}}, "failed": {"a barrier's change between two metals on one substrate": "an error of 0.44 eV, against a bar of 0.40 and 0.38 for predicting no change", "work of separation": "an error in a change of 1.04 J/m², against a bar of 0.45 and 0.54 for predicting no change"}}, "known_limit": "Against measurements of liquid metals on crystals with a gap, this method's works of separation did worse than predicting no change. They are those of ideal, clean faces, and can be many times the measured ones, above all on diamond, SiC and nitrides. Where our DFT code holds a lanthanide's 4f shell in the core, it uses pslibrary's PAW files with an added f projector. That projector was set by agreement with VASP, so a repeat in VASP isn't wholly independent.", "warnings": ["Under this face, InGaP₂'s ordered cell has planes with unlike shares of In and Ga, where a random alloy's are alike. So its bare levels and the values belong to this ordering and ending, and needn't be the alloy's.", "The 4f electrons of Tb are held in the core, as for a trivalent atom, by pslibrary's PAW files with an added f projector that was set by agreement with VASP.", "InGaP₂ is a small ordered cell, which stands for a crystal whose mixed atoms are usually disordered. Its gap and band edges may differ from a random one's by a few tenths of an eV.", "Nothing tests how far the two crystals would react in time, or whether this interface could be grown. Other faces, endings or oxygen contents can give very different values."], "caution": "Some of these results are doubtful; see the notes after them.", "substrate": {"formula": "InGaP2", "space_group": "P-4m2", "lattice_lengths_A": [3.985, 3.985, 5.709], "face": "(100)", "cells_in_the_ending": 1, "outer_planes_before_relaxing": "GaP, InP at 2.0 Å", "on_the_relaxed_bare_face": "each element's outermost atom lies at a depth of 0.0 Å for P, 0.7 Å for Ga and 2.1 Å for In", "hse06_gap_eV": 1.78, "r2scan_rvv10_gap_without_spin_orbit_coupling_eV": 1.39, "spin_orbit_coupling_included": true, "bare_ionisation_energy_eV": 5.76, "bare_electron_affinity_eV": 3.98}, "film": {"formula": "TbTe", "space_group": "Fm-3m", "lattice_lengths_A": [6.145, 6.145, 6.145], "face": "(100)", "cells_in_the_ending": 1, "outer_planes_before_relaxing": "TbTe, TbTe at 3.1 Å", "on_the_relaxed_bare_face": "each element's outermost atom lies at a depth of 0.0 Å for Te and 0.7 Å for Tb", "note": "The lattice lengths are the unstrained crystal's, and the bare levels the strained film's.", "bare_work_function_eV": 3.3}, "fit": "6 cells of TbTe(100) on 5 of InGaP₂(100), with [01-3] along [02-1], in 113.7 Å² and 168 atoms; the film is strained by +2.5% and −2.1% in the plane and +0.2% along its normal", "values": {"electron_barrier_eV": 0.53, "hole_barrier_eV": 1.25, "work_of_separation_J_per_m2": 1.05, "shortest_distance_across_A": 2.68, "interface_dipole_eV": -1.21}, "standard_errors": {"electron_barrier_eV": 0.09, "hole_barrier_eV": 0.09, "interface_dipole_eV": 0.08, "shortest_distance_across_A": 0.01}, "definitions": {"electron_barrier_eV": "The substrate's conduction edge less the Fermi level.", "hole_barrier_eV": "The Fermi level less the substrate's valence edge.", "work_of_separation_J_per_m2": "The energy to part the interface into two relaxed slabs, with the film still strained.", "shortest_distance_across_A": "The shortest distance between an atom of the substrate and one of the film.", "interface_dipole_eV": "How far joining raises the film's levels against the substrate's, from where a common vacuum level puts them.", "standard_errors": "Rough allowances for tied endings, a field in a slab, charge in r²SCAN's bands or a semimetal's gap on the k-mesh. They aren't statistical, and leave out the method's own error."}, "search": ["the learned potential PET-MAD, with D3's dispersion, relaxed 32 placings of 2 pairs of endings, and has a work of separation of 0.89 J/m² for this one", "InGaP₂ ends, before relaxing and in one cell of its face, in GaP, InP at 2.0 Å", "TbTe ends, before relaxing and in one cell of its face, in TbTe, TbTe at 3.1 Å", "InGaP₂'s indices are on its ordered cell's axes, and its (100) is the (110) face of its parent zincblende", "the potential has no spin, and was given Y in place of Tb"], "other_endings": ["in the same DFT with InGaP₂ ending in InP, GaP at 2.0 Å, which ranks 0.00 J/m² behind: electron barrier 0.70 eV, hole barrier 1.08 eV, dipole −1.04 eV and work of separation 1.05 J/m², with a bare ionisation energy of 5.42 eV for InGaP₂ and Tb–P nearest across (its joined cell's furthest atom, of Tb, moved 2.44 Å; less sure, for a rearranged joined cell and the start of a reaction or of mixing)", "another pair of endings ties with the first, in this ranking or in the potential's alone, so its values could have come first"], "bonding": "shortest distance across 2.68 Å (Tb–P, the film's atom first); contacts within 1.17 times their covalent radii and 0.7 Å of both atoms' shortest: Tb–P 7.0 per nm² at 2.68–3.19 Å, Tb–Ga 6.2 per nm² at 2.90–3.14 Å", "structure": {"cell_A": [[-7.969, 5.709, 0.0], [-3.985, -11.418, 0.0], [0.0, 0.0, 48.0]], "symbols": "In P Ga P In P Ga P In P Ga P In P Ga P In P Ga P In P Ga P In P Ga P In P Ga P In P Ga P In P Ga P In P Ga P In P Ga P In P Ga P In P Ga P In P Ga P In P Ga P In P Ga P In P Ga P In P Ga P In P Ga P In P Ga P In P Ga P In P Ga P In P Ga P In P Ga P In P Ga P In P Ga P In P Ga P In P Ga P In P Ga P Tb Te Tb Te Tb Te Tb Te Tb Te Tb Te Tb Te Tb Te Tb Te Tb Te Tb Te Tb Te Tb Te Tb Te Tb Te Tb Te Tb Te Tb Te Tb Te Tb Te Tb Te Tb Te Tb Te Tb Te", "substrate_atoms": 120, "positions_from_the_learned_potential_A": [[-7.98, -6.11, 7.08], [-5.98, -1.76, 6.51], [-5.98, -2.86, 8.62], [-7.97, -4.18, 8.65], [-7.97, -5.72, 10.68], [-5.98, -1.58, 10.65], [-5.98, -2.85, 12.65], [-7.97, -4.16, 12.65], [-7.97, -5.71, 14.64], [-5.98, -1.55, 14.64], [-5.98, -2.85, 16.64], [-7.97, -4.16, 16.64], [-7.97, -5.71, 18.63], [-5.98, -1.55, 18.63], [-5.98, -2.85, 20.62], [-7.97, -4.16, 20.62], [-7.97, -5.71, 22.61], [-5.98, -1.55, 22.61], [-5.97, -2.88, 24.59], [-7.97, -4.17, 24.62], [-8.02, -5.75, 26.59], [-6.04, -1.54, 26.55], [-6.07, -2.69, 28.62], [-7.85, -4.61, 28.81], [-7.98, -0.4, 7.08], [-5.98, 3.95, 6.51], [-5.98, 2.84, 8.62], [-7.97, 1.53, 8.65], [-7.97, -0.01, 10.68], [-5.98, 4.13, 10.65], [-5.98, 2.85, 12.65], [-7.97, 1.55, 12.65], [-7.97, -0.0, 14.64], [-5.98, 4.16, 14.64], [-5.98, 2.85, 16.64], [-7.97, 1.55, 16.64], [-7.97, -0.0, 18.63], [-5.98, 4.16, 18.63], [-5.98, 2.85, 20.62], [-7.97, 1.55, 20.62], [-7.97, -0.0, 22.61], [-5.98, 4.16, 22.61], [-6.0, 2.84, 24.57], [-7.99, 1.54, 24.64], [-8.02, 0.05, 26.67], [-6.01, 4.1, 26.56], [-6.1, 3.13, 28.76], [-7.93, 1.44, 28.85], [-3.99, -6.11, 7.08], [-2.0, -1.76, 6.51], [-1.99, -2.86, 8.62], [-3.98, -4.18, 8.65], [-3.98, -5.72, 10.68], [-1.99, -1.58, 10.65], [-1.99, -2.85, 12.65], [-3.98, -4.16, 12.65], [-3.98, -5.71, 14.64], [-1.99, -1.55, 14.64], [-1.99, -2.85, 16.64], [-3.98, -4.16, 16.64], [-3.98, -5.71, 18.63], [-1.99, -1.55, 18.63], [-1.99, -2.85, 20.62], [-3.98, -4.16, 20.62], [-3.98, -5.71, 22.61], [-1.99, -1.55, 22.61], [-2.0, -2.86, 24.58], [-3.97, -4.19, 24.66], [-3.91, -5.7, 26.72], [-1.97, -1.52, 26.58], [-1.99, -2.71, 28.64], [-3.99, -4.08, 28.66], [-3.99, -0.4, 7.08], [-5.98, -7.47, 6.51], [-5.98, -8.57, 8.62], [-3.98, 1.53, 8.65], [-3.98, -0.01, 10.68], [-5.98, -7.28, 10.65], [-5.98, -8.56, 12.65], [-3.98, 1.55, 12.65], [-3.98, -0.0, 14.64], [-5.98, -7.26, 14.64], [-5.98, -8.56, 16.64], [-3.98, 1.55, 16.64], [-3.98, -0.0, 18.63], [-5.98, -7.26, 18.63], [-5.98, -8.56, 20.62], [-3.98, 1.55, 20.62], [-3.98, -0.0, 22.61], [-5.98, -7.26, 22.61], [-5.97, -8.6, 24.54], [-4.0, 1.53, 24.62], [-4.03, -0.01, 26.63], [-5.96, -7.19, 26.44], [-6.07, -8.79, 28.04], [-4.07, 1.58, 28.7], [-7.98, 5.31, 7.08], [-9.97, -1.76, 6.51], [-9.96, -2.86, 8.62], [-3.98, -9.88, 8.65], [-7.97, 5.7, 10.68], [-9.96, -1.58, 10.65], [-9.96, -2.85, 12.65], [-3.98, -9.87, 12.65], [0.0, 0.0, 14.64], [-9.96, -1.55, 14.64], [-9.96, -2.85, 16.64], [-3.98, -9.87, 16.64], [0.0, 0.0, 18.63], [-9.96, -1.55, 18.63], [-9.96, -2.85, 20.62], [-3.98, -9.87, 20.62], [0.0, 0.0, 22.61], [-9.96, -1.55, 22.61], [-9.93, -2.84, 24.6], [-3.96, -9.86, 24.62], [-11.89, -5.68, 26.62], [-9.92, -1.63, 26.63], [-9.54, -2.76, 28.74], [-4.11, -9.82, 28.76], [-6.05, -7.5, 40.86], [-3.07, -8.45, 41.49], [-3.07, -8.45, 38.38], [-6.06, -7.5, 37.93], [-6.07, -7.49, 34.82], [-3.09, -8.47, 34.97], [-3.18, -8.56, 31.16], [-6.06, -7.37, 31.68], [-4.06, -1.79, 40.86], [-1.07, -2.74, 41.49], [-1.07, -2.75, 38.38], [-4.07, -1.79, 37.93], [-4.06, -1.77, 34.88], [-1.08, -2.77, 34.97], [-8.84, 2.7, 31.31], [-4.01, -1.7, 31.85], [-6.05, 2.02, 40.86], [-3.07, 1.07, 41.49], [-3.07, 1.06, 38.38], [-6.06, 2.02, 37.93], [-6.05, 2.0, 34.91], [-3.05, 1.08, 35.09], [-2.18, 0.08, 29.92], [-5.95, 1.93, 31.96], [-4.06, -11.3, 40.86], [-9.04, -6.55, 41.49], [-9.04, -6.55, 38.38], [-4.07, -11.31, 37.93], [-4.07, -11.33, 34.97], [-9.03, -6.56, 35.06], [-8.88, -6.44, 30.76], [-11.78, -5.8, 31.96], [-8.05, -3.69, 40.86], [-5.06, -4.64, 41.49], [-5.06, -4.65, 38.38], [-8.05, -3.69, 37.93], [-8.03, -3.71, 34.98], [-5.05, -4.64, 35.03], [-5.38, -4.36, 30.91], [-8.17, -3.5, 32.02], [-2.07, -5.59, 40.86], [-7.05, -0.84, 41.49], [-7.05, -0.84, 38.38], [-2.07, -5.6, 37.93], [-2.07, -5.63, 34.89], [-7.05, -0.85, 35.1], [-7.2, -0.68, 30.68], [-2.17, -5.68, 31.86]], "relaxed_positions_A": [[-7.98, -6.11, 7.08], [-5.98, -1.76, 6.51], [-5.98, -2.86, 8.62], [-7.97, -4.18, 8.65], [-7.97, -5.72, 10.68], [-5.98, -1.58, 10.65], [-5.98, -2.85, 12.65], [-7.97, -4.16, 12.65], [-7.97, -5.71, 14.64], [-5.98, -1.55, 14.64], [-5.98, -2.85, 16.64], [-7.97, -4.16, 16.64], [-7.97, -5.71, 18.63], [-5.98, -1.55, 18.63], [-5.98, -2.85, 20.62], [-7.97, -4.16, 20.62], [-7.97, -5.71, 22.61], [-5.98, -1.55, 22.61], [-5.96, -2.86, 24.61], [-7.97, -4.17, 24.62], [-8.04, -5.74, 26.6], [-6.02, -1.57, 26.59], [-6.13, -2.74, 28.68], [-7.91, -4.63, 28.82], [-7.98, -0.4, 7.08], [-5.98, 3.95, 6.51], [-5.98, 2.84, 8.62], [-7.97, 1.53, 8.65], [-7.97, -0.01, 10.68], [-5.98, 4.13, 10.65], [-5.98, 2.85, 12.65], [-7.97, 1.55, 12.65], [-7.97, 0.0, 14.64], [-5.98, 4.16, 14.64], [-5.98, 2.85, 16.64], [-7.97, 1.55, 16.64], [-7.97, 0.0, 18.63], [-5.98, 4.16, 18.63], [-5.98, 2.85, 20.62], [-7.97, 1.55, 20.62], [-7.97, 0.0, 22.61], [-5.98, 4.16, 22.61], [-6.01, 2.85, 24.58], [-8.0, 1.55, 24.65], [-7.99, 0.04, 26.69], [-6.01, 4.09, 26.55], [-6.11, 3.11, 28.77], [-7.89, 1.36, 28.9], [-3.99, -6.11, 7.08], [-2.0, -1.76, 6.51], [-1.99, -2.86, 8.62], [-3.98, -4.18, 8.65], [-3.98, -5.72, 10.68], [-1.99, -1.58, 10.65], [-1.99, -2.85, 12.65], [-3.98, -4.16, 12.65], [-3.98, -5.71, 14.64], [-1.99, -1.55, 14.64], [-1.99, -2.85, 16.64], [-3.98, -4.16, 16.64], [-3.98, -5.71, 18.63], [-1.99, -1.55, 18.63], [-1.99, -2.85, 20.62], [-3.98, -4.16, 20.62], [-3.98, -5.71, 22.61], [-1.99, -1.55, 22.61], [-2.0, -2.83, 24.63], [-3.96, -4.18, 24.67], [-3.91, -5.72, 26.72], [-1.98, -1.51, 26.72], [-1.97, -2.93, 28.68], [-4.04, -4.16, 28.68], [-3.99, -0.4, 7.08], [-5.98, -7.47, 6.51], [-5.98, -8.57, 8.62], [-3.98, 1.53, 8.65], [-3.98, -0.01, 10.68], [-5.98, -7.28, 10.65], [-5.98, -8.56, 12.65], [-3.98, 1.55, 12.65], [-3.98, 0.0, 14.64], [-5.98, -7.26, 14.64], [-5.98, -8.56, 16.64], [-3.98, 1.55, 16.64], [-3.98, 0.0, 18.63], [-5.98, -7.26, 18.63], [-5.98, -8.56, 20.62], [-3.98, 1.55, 20.62], [-3.98, 0.0, 22.61], [-5.98, -7.26, 22.61], [-5.98, -8.61, 24.54], [-4.0, 1.53, 24.63], [-4.06, 0.03, 26.68], [-5.98, -7.18, 26.41], [-6.08, -8.75, 28.04], [-4.04, 1.6, 28.76], [-7.98, 5.31, 7.08], [-9.97, -1.76, 6.51], [-9.96, -2.86, 8.62], [-3.98, -9.88, 8.65], [-7.97, 5.7, 10.68], [-9.96, -1.58, 10.65], [-9.96, -2.85, 12.65], [-3.98, -9.87, 12.65], [0.0, 0.0, 14.64], [-9.96, -1.55, 14.64], [-9.96, -2.85, 16.64], [-3.98, -9.87, 16.64], [0.0, 0.0, 18.63], [-9.96, -1.55, 18.63], [-9.96, -2.85, 20.62], [-3.98, -9.87, 20.62], [0.0, 0.0, 22.61], [-9.96, -1.55, 22.61], [-9.94, -2.84, 24.6], [-3.97, -9.87, 24.62], [-11.87, -5.67, 26.64], [-9.91, -1.62, 26.63], [-9.52, -2.74, 28.73], [-4.06, -9.74, 28.69], [-6.06, -7.49, 40.81], [-3.07, -8.45, 41.44], [-3.07, -8.45, 38.33], [-6.06, -7.5, 37.88], [-6.08, -7.48, 34.8], [-3.1, -8.47, 34.9], [-3.16, -8.56, 31.14], [-6.05, -7.38, 31.66], [-4.07, -1.78, 40.81], [-1.08, -2.74, 41.44], [-1.08, -2.74, 38.33], [-4.07, -1.79, 37.88], [-4.07, -1.77, 34.8], [-1.08, -2.77, 34.88], [-8.83, 2.71, 31.39], [-3.95, -1.65, 31.77], [-6.06, 2.02, 40.81], [-3.07, 1.07, 41.44], [-3.07, 1.06, 38.33], [-6.06, 2.02, 37.88], [-6.03, 2.0, 34.89], [-3.05, 1.07, 35.04], [-2.03, -0.07, 29.56], [-5.93, 1.93, 31.95], [-4.07, -11.3, 40.81], [-9.05, -6.54, 41.44], [-9.05, -6.55, 38.33], [-4.07, -11.3, 37.88], [-4.09, -11.32, 34.91], [-9.05, -6.55, 34.97], [-8.9, -6.45, 30.81], [-11.82, -5.78, 31.88], [-8.05, -3.69, 40.81], [-5.06, -4.64, 41.44], [-5.06, -4.64, 38.33], [-8.06, -3.69, 37.88], [-8.05, -3.7, 34.95], [-5.06, -4.63, 34.91], [-5.28, -4.37, 31.05], [-8.17, -3.52, 31.99], [-2.07, -5.59, 40.81], [-7.06, -0.83, 41.44], [-7.06, -0.84, 38.33], [-2.08, -5.59, 37.88], [-2.08, -5.63, 34.88], [-7.06, -0.84, 35.02], [-7.2, -0.71, 30.79], [-2.21, -5.67, 31.84]], "largest_force_eV_per_A": 0.048}, "notes_on_the_results": {"warnings": ["The joined cell has rearranged, moving an atom of Tb in TbTe by 2.8 Å, and another search could end elsewhere.", "The crystals have begun to react or mix, and the values include that. These atoms have lost at least half of their shortest bonds to their own crystal, and are bonded to the other: 1 Tb of TbTe (from Te to P)."]}, "run_times": ["structure search with the learned potential PET-MAD and D3 (168 atoms): 421 s on 16 vCPUs (AMD EPYC).", "r²SCAN+rVV10 potentials and edges of a bulk crystal in our DFT code (4 atoms): 5 s on 16 vCPUs (AMD EPYC).", "HSE06 band edges of a bulk crystal in our DFT code (4 atoms): 8 s on 16 vCPUs (AMD EPYC).", "r²SCAN+rVV10 relaxation of a slab in our DFT code, 5 runs (48 to 168 atoms): 57 to 548 s each on 16 vCPUs (AMD EPYC, Intel Xeon).", "r²SCAN+rVV10 single point of a slab in our DFT code, 2 runs (168 atoms): 340 to 470 s each on 60 vCPUs (Intel Xeon).", "r²SCAN+rVV10 single point of a slab in our DFT code, 3 runs (48 to 120 atoms): 75 to 244 s each on 16 vCPUs (AMD EPYC, Intel Xeon)."]}